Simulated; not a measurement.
{"formula": "La6NiTe5", "space_group": "C2/m", "property": "Bader charges", "method": {"name": "r²SCAN+rVV10, with Bader's analysis of the density", "program": "our DFT code", "known_error": "In our tests on over 100 crystals, our DFT code's and VASP's mean charges of an element differed by 0.01 e in the median, and by about 0.3 e at most, in perchlorates, where our DFT code's match a calculation with all the electrons."}, "notes": ["A Bader charge is not an oxidation state: in a salt it's usually smaller, and in an alloy it also counts how the atoms share the space.", "Our own script averages the atoms' charges, and gives any maximum of the density on a bond between two like atoms of a non-metal or metalloid to those atoms.", "The values leave out spin–orbit coupling."], "caution": "Some of these results are doubtful; see the notes after them.", "values": {"mean_charges_e": null}, "structure": {"cell": {"a": 7.88, "b": 13.511, "c": 7.834, "beta": 109.65}, "sites": [["Ni", "2a", 0, 0, 0], ["La", "4i", 0.228, 0, 0.7575], ["La", "8j", 0.2266, 0.1521, 0.2275], ["Te", "2d", 0, 0.5, 0.5], ["Te", "4g", 0, 0.3358, 0], ["Te", "4h", 0, 0.1799, 0.5]], "relaxed_in": "r²SCAN+rVV10", "starting_structure": "a guess, made by putting other elements into a known structure and scaling its cell"}, "ground_state": {"method": "r²SCAN+rVV10", "program": "our DFT code", "energy_above_hull_meV_per_atom": 17, "magnetic_order": "ferromagnetic", "kind_of_order_is_decided_in_this_method": false}, "notes_on_the_results": {"notes": ["A run for this analysis departs from the ground state's: a moment differs by 0.80 μB. So one of the two isn't converged, or they are in different states. For that reason its figures, which follow, don't count as the crystal's values.", "Bader charges, in e, as each element's mean: Ni −1.96, La +1.47 and Te −1.38.", "The atoms' regions have mean volumes, in Å³, of: Ni 32.6, La 24.8 and Te 42.2.", "The remaining notes are on the crystal's structure and ground state.", "The magnetic order is undecided, since a rougher run with opposed spins, which are slight within the atomic spheres, ended near or below parallel spins and wasn't followed up. DFT often gives a metal weak moments that the real one lacks, so this one's may not be real."]}, "run_times": {"this_property": ["Our DFT code, r²SCAN+rVV10 single point with Bader charges, 2 runs (12 atoms, 252 k-points, spin-polarised): 3.5 to 4.0 min each on 16 vCPUs."]}}